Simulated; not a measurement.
{"series": "The 180° wall on (21-30), an IDB* with a kink every 2½ cells, whose step moves those kinks, in AlN, with Si in place of Al, with a charge of +1, at (0.333, 0.667, 0) of the non-polar parent's cell", "what_changes": "the cell's width", "about": "These values are gathered from the members' own records, and the series may have further members that aren't given here. A pair of members is compared in the methods that have both. The methods disagree on it if two put it in opposite orders, each by more than any stated margin, and it's otherwise too close to tell if one is within that margin. Signs are counted likewise. A percentage is null where the mean size is within the margin. Agreement between methods doesn't show that they're right.", "quantities": [{"quantity": "the defect's binding energy to the wall, in eV", "methods_and_checks": ["Plane-wave PAW DFT at 0 K in the DFT code. The structures are r²SCAN+rVV10's, and the other methods are single points on those, scaled to their own lattices. No measured binding energy was found. In cells of 1.5 to 2.25 times the area, those of 54 cases in wurtzites changed on average by 7% of their mean size (one more took another form), three in PbTiO₃ by 27% and nine in HfO₂ by 23%."], "members": [{"member": "one defect to 82 Å²", "r²SCAN+rVV10": 0.094, "r²SCAN": 0.093, "PBEsol": 0.091, "LDA": 0.092, "HSE06": 0.095}, {"member": "one defect to 123 Å²", "r²SCAN+rVV10": 0.097, "r²SCAN": 0.097, "PBEsol": 0.095, "LDA": 0.096, "HSE06": 0.099}], "agreement": {"margin": 0.02, "all methods": {"on_each_member's_sign": {"agree": 2, "disagree": 0}, "on_each_pair's_order": {"agree": 0, "disagree": 0, "too_close_to_tell": 1}}, "r²SCAN against r²SCAN+rVV10": {"on_each_member's_sign": {"agree": 2, "disagree": 0}, "on_each_pair's_order": {"agree": 0, "disagree": 0, "too_close_to_tell": 1}, "mean_difference": -0.0005, "mean_absolute_difference_as_percent_of_the_mean_size": 0.5, "mean_absolute_difference_in_changes_between_members_as_percent_of_their_mean_size": null}, "PBEsol against r²SCAN+rVV10": {"on_each_member's_sign": {"agree": 2, "disagree": 0}, "on_each_pair's_order": {"agree": 0, "disagree": 0, "too_close_to_tell": 1}, "mean_difference": -0.0025, "mean_absolute_difference_as_percent_of_the_mean_size": 2.6, "mean_absolute_difference_in_changes_between_members_as_percent_of_their_mean_size": null}, "LDA against r²SCAN+rVV10": {"on_each_member's_sign": {"agree": 2, "disagree": 0}, "on_each_pair's_order": {"agree": 0, "disagree": 0, "too_close_to_tell": 1}, "mean_difference": -0.0015, "mean_absolute_difference_as_percent_of_the_mean_size": 1.6, "mean_absolute_difference_in_changes_between_members_as_percent_of_their_mean_size": null}, "HSE06 against r²SCAN+rVV10": {"on_each_member's_sign": {"agree": 2, "disagree": 0}, "on_each_pair's_order": {"agree": 0, "disagree": 0, "too_close_to_tell": 1}, "mean_difference": 0.0015, "mean_absolute_difference_as_percent_of_the_mean_size": 1.6, "mean_absolute_difference_in_changes_between_members_as_percent_of_their_mean_size": null}}}, {"quantity": "the barrier of the step through the defect, as the mean of its two directions, less the clean wall's, in eV", "methods_and_checks": ["Plane-wave PAW DFT at 0 K in the DFT code. The structures are r²SCAN+rVV10's, and the other methods are single points on those, scaled to their own lattices. These barriers are for a periodic cell, and none has been checked against a measurement. In AlN eight defects' effects on one changed by 100% of their mean size, on average, in a cell of twice the area."], "members": [{"member": "one defect to 82 Å²", "r²SCAN+rVV10": 0.583, "r²SCAN": 0.588, "PBEsol": 0.539, "LDA": 0.544, "HSE06": 0.605}, {"member": "one defect to 123 Å²", "r²SCAN+rVV10": 0.187, "r²SCAN": 0.188, "PBEsol": 0.166, "LDA": 0.156, "HSE06": 0.189}], "agreement": {"margin": 0.02, "all methods": {"on_each_member's_sign": {"agree": 2, "disagree": 0}, "on_each_pair's_order": {"agree": 1, "disagree": 0}}, "r²SCAN against r²SCAN+rVV10": {"on_each_member's_sign": {"agree": 2, "disagree": 0}, "on_each_pair's_order": {"agree": 1, "disagree": 0}, "mean_difference": 0.003, "mean_absolute_difference_as_percent_of_the_mean_size": 0.8, "mean_absolute_difference_in_changes_between_members_as_percent_of_their_mean_size": 1.0}, "PBEsol against r²SCAN+rVV10": {"on_each_member's_sign": {"agree": 2, "disagree": 0}, "on_each_pair's_order": {"agree": 1, "disagree": 0}, "mean_difference": -0.0325, "mean_absolute_difference_as_percent_of_the_mean_size": 8.4, "mean_absolute_difference_in_changes_between_members_as_percent_of_their_mean_size": 5.8}, "LDA against r²SCAN+rVV10": {"on_each_member's_sign": {"agree": 2, "disagree": 0}, "on_each_pair's_order": {"agree": 1, "disagree": 0}, "mean_difference": -0.035, "mean_absolute_difference_as_percent_of_the_mean_size": 9.1, "mean_absolute_difference_in_changes_between_members_as_percent_of_their_mean_size": 2.0}, "HSE06 against r²SCAN+rVV10": {"on_each_member's_sign": {"agree": 2, "disagree": 0}, "on_each_pair's_order": {"agree": 1, "disagree": 0}, "mean_difference": 0.012, "mean_absolute_difference_as_percent_of_the_mean_size": 3.1, "mean_absolute_difference_in_changes_between_members_as_percent_of_their_mean_size": 5.1}}}, {"quantity": "the highest climb to pass the defect, in the harder direction, less the clean wall's barrier, in eV", "methods_and_checks": ["Plane-wave PAW DFT at 0 K in the DFT code. The structures are r²SCAN+rVV10's, and the other methods are single points on those, scaled to their own lattices. These barriers are for a periodic cell, and none has been checked against a measurement. In AlN eight defects' effects on one changed by 100% of their mean size, on average, in a cell of twice the area."], "members": [{"member": "one defect to 82 Å²", "r²SCAN+rVV10": 0.645, "r²SCAN": 0.646, "PBEsol": 0.604, "LDA": 0.614, "HSE06": 0.666}, {"member": "one defect to 123 Å²", "r²SCAN+rVV10": 0.252, "r²SCAN": 0.249, "PBEsol": 0.233, "LDA": 0.229, "HSE06": 0.253}], "agreement": {"margin": 0.02, "all methods": {"on_each_member's_sign": {"agree": 2, "disagree": 0}, "on_each_pair's_order": {"agree": 1, "disagree": 0}}, "r²SCAN against r²SCAN+rVV10": {"on_each_member's_sign": {"agree": 2, "disagree": 0}, "on_each_pair's_order": {"agree": 1, "disagree": 0}, "mean_difference": -0.001, "mean_absolute_difference_as_percent_of_the_mean_size": 0.4, "mean_absolute_difference_in_changes_between_members_as_percent_of_their_mean_size": 1.0}, "PBEsol against r²SCAN+rVV10": {"on_each_member's_sign": {"agree": 2, "disagree": 0}, "on_each_pair's_order": {"agree": 1, "disagree": 0}, "mean_difference": -0.03, "mean_absolute_difference_as_percent_of_the_mean_size": 6.7, "mean_absolute_difference_in_changes_between_members_as_percent_of_their_mean_size": 5.6}, "LDA against r²SCAN+rVV10": {"on_each_member's_sign": {"agree": 2, "disagree": 0}, "on_each_pair's_order": {"agree": 1, "disagree": 0}, "mean_difference": -0.027, "mean_absolute_difference_as_percent_of_the_mean_size": 6.0, "mean_absolute_difference_in_changes_between_members_as_percent_of_their_mean_size": 2.0}, "HSE06 against r²SCAN+rVV10": {"on_each_member's_sign": {"agree": 2, "disagree": 0}, "on_each_pair's_order": {"agree": 1, "disagree": 0}, "mean_difference": 0.011, "mean_absolute_difference_as_percent_of_the_mean_size": 2.5, "mean_absolute_difference_in_changes_between_members_as_percent_of_their_mean_size": 5.1}}}]}